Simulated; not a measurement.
{"property": "cleavage with guests", "host": "Si", "host_structure": "diamond-cubic", "plane": "(1 1 1)", "guest": "Li between sites", "coverage": "1.95 per nm², which is 1 in 4 of the plane's own cells", "series": ["The cleavage of diamond-cubic Si on (1 1 1), with guests between sites, 1 in 4 cells", "The cleavage of diamond-cubic Si on (1 1 1), with Li between sites"], "definition": "The guests lie in an ordered sheet at the cut. The work of separation is the energy to part the crystal at a cut, per unit area, and so is the sum of the two new faces' energies. The rigid one moves the two sides apart with no atom relaxed, and the traction is its slope with the opening. The relaxed work's change for each guest is the guest's energy on the new face less that in the crystal, which is the segregation energy in Rice and Wang's theory of embrittlement. A negative one weakens the crystal. The number of guests is fixed, as in a fast fracture, and every cell is neutral. The relaxed work takes them from their lowest form in the crystal to their lowest on a face, and the rigid one parts the crystal as it has relaxed around them. The rigid values are those of one cut. The cut one layer further along, or one that leaves the guests on the other half, can be weaker. Other defects of the same atoms in the crystal, such as a guest on a host atom's site, with that atom pushed out, weren't searched, and may be lower. The z axis is the plane's normal, so a slab's upper face is (1 1 1).", "method": "r²SCAN in VASP 6.6.1 (a patched build), on 48 sites that are 18.8 Å thick, in a cell of 7.69 × 7.69 Å at 60°, with about 12.5 Å of vacuum once they're apart. The learned potential PET-MAD ranked the plane's cuts, of which r²SCAN's lowest was taken, and searched the clean faces for a reconstruction in this cell. It then relaxed the guest from a grid over the faces and from just under them, and from the crystal's empty spheres and bonds near the cut, in 271 relaxations. r²SCAN relaxed the lowest forms, and every value and structure here is DFT's. In the crystal the plane's lattice and the cell's lean were held, and its height relaxed on the coarser mesh, so the traction at no opening isn't quite zero. Moments were tried with the guest in the crystal and on a face. Proposed forms in which a layer peels off, or a whole dense plane of a clean face slides onto other sites, were left out, since in a metastable crystal they begin another phase. The slab's middle, with 16 of its atoms, was held as in the crystal. The rest was relaxed on 9 k-points, and the energy is on 25 k-points, with Gaussian smearing of 0.1 eV and, where its faces differ, a dipole correction. A relaxation had that only if the slab has a gap and its two vacuum levels differ by over 1 eV. The closed cell has the same points in the plane, and its cut was opened by lengthening its third vector, with fewer points along that as it opens. All values are from plane waves to 600 eV and the PAW datasets Si and Li_sv_GW. Stresses were corrected for the basis's Pulay stress. Moments, parallel on each face, were tried on the atoms that lose bonds, in the rigid cut and in any low slab with a gap under 0.6 eV. A magnetic state is given if it's over 4 meV lower, so where moments are just setting in, a traction can be too high by a few per cent of the peak. PBEsol and r²SCAN+rVV10 repeated the key energies, and the traction at r²SCAN's peak, as single points on its structures, strained to their own lattices, but for r²SCAN+rVV10, which is on r²SCAN's. HSE06 repeated the relaxed work on the unstrained structures and 4 k-points, with r²SCAN's change to the finer mesh added. The other functionals had the starting moments of r²SCAN's magnetic states, and tried no others. Bader's charges are from critic2. Its grid moves them by up to 0.07 e among the perfect crystal's like atoms, whose mean is given. In Si's buckled faces they make the raised atoms positive, though those are usually held to take the electrons, so they aren't a measure of how the dangling bonds are filled. Neighbours are listed out to 2.87 Å, or to 1.22 times the nearest one's distance if that is more, and gaps are those on the k-mesh. There is no spin–orbit coupling, zero-point motion or temperature.", "known_errors": "Values of this sort haven't been checked against measurements. In a few tests, a finer k-mesh, a thicker slab or single points in a second code, our DFT code, moved a guest's change in the relaxed work by about 0.01 eV, or under 1% of its cell's work. A harder search of 9 random cases moved none by over 0.01 eV. Those forms are included, but a face, or a guest on a site, may have a lower one too. The changes in the rigid work and the traction depend far more on the guest's form, and on how it lies to the cut: with N in AlN, two equally low forms give the first as 0.0 and −1.0 eV. ", "doubts": ["Some of these results are doubtful; see the notes after them."], "agreement_on_that_change": "The methods agree on the sign. They span 0.58 eV, or 47% of their mean size.", "change_in_the_rigid_work_eV_per_guest": {"r2SCAN": -1.07, "PBEsol": -1.02, "r2SCAN+rVV10": -1.05}, "change_in_the_peak_traction_percent": {"r2SCAN": -19.1, "PBEsol": -16.8, "r2SCAN+rVV10": -18.5}, "agreement_on_the_traction's_change": "The methods agree on the sign. They span 2.3 percentage points, or 13% of their mean size.", "relaxed_work_of_separation_J_per_m2": {"with_guests": {"r2SCAN": 2.61, "PBEsol": 2.57, "r2SCAN+rVV10": 2.89, "HSE06": 2.61}, "clean": {"r2SCAN": 3.03, "PBEsol": 2.84, "r2SCAN+rVV10": 3.3, "HSE06": 3.06}}, "peak_traction_GPa": {"with_guests": {"r2SCAN": 18.0, "PBEsol": 17.8, "r2SCAN+rVV10": 18.5}, "clean": {"r2SCAN": 22.2, "PBEsol": 21.4, "r2SCAN+rVV10": 22.7}}, "cut": {"bonds_broken_in_the_cell": "4 Si–Si of 2.36 Å", "outermost_atoms": "4 Si on both faces", "gap_between_its_atomic_planes_ang": 2.36}, "perfect_crystal_r2SCAN": {"space_group": "Fd-3m (227)", "conventional_cell_to_which_the_indices_refer": {"a_ang": 5.44}, "gap_eV": 0.8, "atoms": [{"element": "Si", "neighbours_ang": "4 Si at 2.356", "bader_charge_e": 0.0}]}, "guest_in_the_crystal_r2SCAN": {"distance_from_the_cut's_middle_ang": 0.37, "neighbours_ang": "4 Si at 2.427, 3 Si at 2.729, 3 Si at 2.752", "bader_charge_e": 0.85, "expansion_along_the_normal_ang": 0.03, "gap_eV": 0.0, "starts_on_the_coarser_mesh": [{"start": "one of the search's", "ended": "as the one given"}, {"start": "a shake of the best", "energy_eV": 0.0}], "structure": {"cell_ang": [[7.693, 0.0, 0.0], [3.847, 6.663, 0.0], [0.0, 0.0, 18.87]], "atoms_ang": ["Si 1.918 1.009 1.199", "Si 3.854 2.172 1.976", "Si 3.837 2.181 4.331", "Si 5.765 3.279 5.116", "Si 5.765 3.287 7.472", "Si 7.688 4.400 8.251", "Si 7.687 4.400 10.608", "Si 9.611 5.512 11.387", "Si 9.611 5.523 13.742", "Si 11.538 6.619 14.536", "Si 11.525 6.626 16.893", "Si 13.458 7.717 17.675", "Si 3.893 4.429 1.199", "Si 5.765 5.510 2.040", "Si 5.765 5.510 4.379", "Si 7.697 6.626 5.116", "Si 7.690 6.622 7.472", "Si 9.611 7.731 8.253", "Si 9.611 7.731 10.604", "Si 11.533 8.841 11.387", "Si 11.524 8.835 13.742", "Si 13.458 9.952 14.473", "Si 13.458 9.952 16.811", "Si 15.394 11.069 17.675", "Si 5.765 1.068 1.157", "Si 7.676 2.172 1.976", "Si 7.693 2.181 4.331", "Si 9.611 3.289 5.113", "Si 9.611 3.289 7.469", "Si 11.535 4.400 8.251", "Si 11.536 4.400 10.608", "Si 13.458 5.510 11.392", "Si 13.458 5.510 13.748", "Si 15.378 6.619 14.536", "Si 15.391 6.626 16.893", "Si 17.305 7.731 17.683", "Si 7.637 4.429 1.199", "Si 9.611 5.525 1.976", "Si 9.611 5.505 4.331", "Si 11.526 6.626 5.116", "Si 11.533 6.622 7.472", "Si 13.458 7.731 8.251", "Si 13.458 7.730 10.608", "Si 15.383 8.841 11.387", "Si 15.392 8.835 13.742", "Si 17.305 9.955 14.536", "Si 17.305 9.940 16.893", "Si 19.216 11.069 17.675", "Li 1.918 3.289 19.241"]}}, "guest_on_a_face_r2SCAN": {"face": "upper", "height_over_the_host's_outermost_atom_ang": 1.7, "neighbours_ang": "2 Si at 2.574, 1 Si at 2.977", "bader_charge_e": 0.89, "moment_muB": 0.0, "slab_gap_eV": 0.3, "ionisation_energy_of_the_highest_filled_level_which_may_be_a_surface_state_eV": {"upper_face": 3.51, "lower_face": 5.02}, "moment_muB_per_cell": 1.0, "starts_on_the_coarser_mesh": [{"start": "one of the search's", "energy_eV": 0.13, "face": "upper", "height_over_the_host's_outermost_atom_ang": 1.71, "neighbours_ang": "2 Si at 2.563, 1 Si at 2.950"}, {"start": "one of the search's", "energy_eV": 0.21, "face": "upper", "height_over_the_host's_outermost_atom_ang": 1.48, "neighbours_ang": "1 Si at 2.671, 2 Si at 2.696, 3 Si at 3.194"}, {"start": "one of the search's", "energy_eV": 0.14, "face": "upper", "height_over_the_host's_outermost_atom_ang": 1.71, "neighbours_ang": "2 Si at 2.559, 1 Si at 2.959"}, {"start": "one of the search's", "energy_eV": 0.32, "face": "upper", "height_over_the_host's_outermost_atom_ang": 0.51, "neighbours_ang": "1 Si at 2.639, 2 Si at 2.758, 2 Si at 2.860, 1 Si at 2.964"}, {"start": "one of the search's", "energy_eV": 0.44, "face": "upper", "height_over_the_host's_outermost_atom_ang": -2.18, "neighbours_ang": "1 Si at 2.430, 1 Si at 2.519, 2 Si at 2.663, 1 Si at 2.802, 2 Si at 2.815, 2 Si at 2.899"}, {"start": "one of the search's", "energy_eV": 0.3, "face": "upper", "height_over_the_host's_outermost_atom_ang": -2.46, "neighbours_ang": "1 Si at 2.523, 1 Si at 2.645, 3 Si at 2.695, 1 Si at 2.703, 1 Si at 2.923, 1 Si at 2.934, 1 Si at 3.054"}, {"start": "a trial of moments", "ended": "as the one given"}, {"start": "a trial of moments", "energy_eV": 0.06, "face": "upper", "height_over_the_host's_outermost_atom_ang": 1.23, "neighbours_ang": "1 Si at 2.514, 2 Si at 2.790", "moment_muB": -0.01}, {"start": "a trial of moments", "energy_eV": 0.0}, {"start": "a trial of moments on the proposal", "energy_eV": 0.03, "face": "upper", "height_over_the_host's_outermost_atom_ang": 1.59, "neighbours_ang": "2 Si at 2.591, 1 Si at 2.688", "moment_muB": 0.0}, {"start": "a trial of moments on the proposal", "energy_eV": 0.07, "face": "upper", "height_over_the_host's_outermost_atom_ang": 1.22, "neighbours_ang": "1 Si at 2.526, 2 Si at 2.784", "moment_muB": -0.01}, {"start": "a trial of moments on the proposal", "energy_eV": 0.0}, {"start": "a trial of moments on the proposal", "energy_eV": 0.32, "face": "upper", "height_over_the_host's_outermost_atom_ang": 0.51, "neighbours_ang": "1 Si at 2.656, 2 Si at 2.764, 2 Si at 2.856, 1 Si at 2.951"}, {"start": "a trial of moments on the proposal", "energy_eV": 0.44, "face": "upper", "height_over_the_host's_outermost_atom_ang": -2.18, "neighbours_ang": "1 Si at 2.430, 1 Si at 2.517, 2 Si at 2.663, 1 Si at 2.795, 2 Si at 2.818, 2 Si at 2.906"}, {"start": "a trial of moments on the proposal", "face": "upper", "height_over_the_host's_outermost_atom_ang": -2.46, "neighbours_ang": "1 Si at 2.522, 1 Si at 2.644, 2 Si at 2.689, 2 Si at 2.705, 1 Si at 2.919, 1 Si at 2.942, 1 Si at 3.051"}, {"start": "a shake of the best", "energy_eV": 0.0}], "structure": {"cell_ang": [[7.693, 0.0, 0.0], [3.847, 6.663, 0.0], [0.0, 0.0, 29.0]], "atoms_ang": ["Si 1.922 0.014 6.337", "Si 3.845 1.141 5.849", "Si 3.846 2.283 9.403", "Si 5.769 3.319 10.249", "Si 5.770 3.331 12.532", "Si 7.693 4.442 13.317", "Si 7.693 4.442 15.672", "Si 9.617 5.552 16.458", "Si 9.617 5.551 18.816", "Si 11.551 6.669 19.578", "Si 11.521 6.551 21.974", "Si 13.467 7.786 22.176", "Si 3.846 3.112 7.169", "Si 5.769 4.500 7.118", "Si 5.769 5.484 9.334", "Si 7.692 6.654 10.078", "Si 7.693 6.663 12.532", "Si 9.617 7.773 13.317", "Si 9.617 7.773 15.672", "Si 11.540 8.883 16.458", "Si 11.523 8.893 18.818", "Si 13.465 9.977 19.559", "Si 13.467 10.092 21.924", "Si 15.385 11.063 22.947", "Si 5.769 0.014 6.337", "Si 7.692 1.141 5.849", "Si 7.692 2.283 9.403", "Si 9.616 3.318 10.249", "Si 9.617 3.331 12.532", "Si 11.540 4.442 13.317", "Si 11.540 4.442 15.672", "Si 13.463 5.552 16.458", "Si 13.464 5.544 18.810", "Si 15.377 6.670 19.579", "Si 15.413 6.551 21.976", "Si 17.314 7.785 22.523", "Si 7.692 3.112 7.169", "Si 9.616 4.501 7.119", "Si 9.616 5.484 9.336", "Si 11.539 6.654 10.078", "Si 11.540 6.663 12.532", "Si 13.463 7.773 13.317", "Si 13.463 7.773 15.672", "Si 15.387 8.883 16.458", "Si 15.406 8.893 18.818", "Si 17.311 10.006 19.654", "Si 17.314 10.062 22.033", "Si 19.244 11.063 22.949", "Li 1.933 4.623 24.651"]}}, "clean_slab_r2SCAN": {"ionisation_energy_of_the_highest_filled_level_which_may_be_a_surface_state_eV": 4.97, "largest_move_from_the_crystal's_sites_ang": 1.62, "gain_over_the_plane's_own_cell_by_reconstructing_J_per_m2": 0.12}, "rigid_opening_with_guests_r2SCAN": {"columns": ["opening_ang", "energy_J_per_m2", "traction_GPa", "gap_eV", "largest_moment_muB"], "rows": ["0 | 0.0 | 0.03 | 0.0 | –", "0.25 | 0.221 | 14.8 | 0.0 | –", "0.45 | 0.556 | 17.8 | 0.0 | –", "0.52 | 0.681 | 18.0 | 0.0 | –", "0.65 | 0.914 | 17.7 | 0.0 | –", "0.9 | 1.339 | 16.1 | 0.0 | –", "1.4 | 2.037 | 11.9 | 0.0 | 0.06", "2.2 | 2.625 | 3.43 | 0.0 | 0.24", "apart | 2.857 | – | 0.0 | 0.26"]}, "rigid_opening_clean_r2SCAN": {"columns": ["opening_ang", "energy_J_per_m2", "traction_GPa", "gap_eV", "largest_moment_muB"], "rows": ["0 | 0.0 | 0.01 | 0.81 | –", "0.25 | 0.252 | 17.1 | 0.78 | –", "0.45 | 0.648 | 21.6 | 0.74 | –", "0.6 | 0.979 | 22.2 | 0.7 | –", "0.65 | 1.09 | 22.2 | 0.68 | –", "0.9 | 1.627 | 20.5 | 0.51 | –", "1.4 | 2.517 | 13.9 | 0.2 | 0.09", "2.2 | 3.052 | 2.63 | 0.53 | 0.24", "apart | 3.193 | – | 0.68 | 0.26"]}, "notes_on_the_results": {"doubts": ["The clean slab's relaxation reaches its held middle, whose bonds changed by up to 4.2% and whose forces reach 0.6 eV/Å. So a thicker slab may give a lower work."]}, "run_times": ["r²SCAN relaxation of the crystal, in VASP (2 atoms): 70 s on 16 vCPUs (AMD EPYC).", "a search of cuts and their faces on the learned potential PET-MAD (12 atoms): 92 s on 16 vCPUs (AMD EPYC).", "r²SCAN relaxation of a slab, in VASP, 2 runs (12 atoms): 86 to 318 s each on 16 vCPUs (AMD EPYC).", "r²SCAN relaxation of a slab, from a shake, in VASP (12 atoms): 446 s on 16 vCPUs (AMD EPYC).", "a search of faces in a wider cell on the learned potential PET-MAD (48 atoms): 636 s on 16 vCPUs (AMD EPYC).", "r²SCAN relaxation of a slab, in VASP, 17 runs (48 to 49 atoms): 457 to 10,235 s each on 32 vCPUs (AMD EPYC, Intel Xeon).", "r²SCAN trial of moments, in VASP, 8 runs (48 to 49 atoms): 288 to 1,168 s each on 32 vCPUs (AMD EPYC, Intel Xeon).", "r²SCAN relaxation of a slab, from a shake, in VASP, 2 runs (48 to 49 atoms): 755 to 2,000 s each on 32 vCPUs (AMD EPYC).", "a search of a guest's sites on the learned potential PET-MAD (48 atoms): 397 s on 16 vCPUs (AMD EPYC).", "r²SCAN single point of the closed cell, in VASP, 5 runs (48 to 49 atoms): 65 to 289 s each on 32 vCPUs (AMD EPYC, Intel Xeon).", "r²SCAN single point of a slab, in VASP, 6 runs (48 to 49 atoms): 183 to 3,610 s each on 32 vCPUs (AMD EPYC, Intel Xeon).", "r²SCAN single point of a partly opened cut, in VASP, 14 runs (48 to 49 atoms): 276 to 1,403 s each on 32 vCPUs (AMD EPYC, Intel Xeon).", "PBEsol relaxation of the crystal, in VASP (2 atoms): 32 s on 16 vCPUs (AMD EPYC).", "PBEsol single point of the closed cell, in VASP, 2 runs (48 to 49 atoms): 139 to 170 s each on 32 vCPUs (AMD EPYC).", "PBEsol single point of a slab, in VASP, 4 runs (48 to 49 atoms): 252 to 1,089 s each on 32 vCPUs (AMD EPYC).", "PBEsol single point of a partly opened cut, in VASP, 2 runs (48 to 49 atoms): 161 to 192 s each on 32 vCPUs (AMD EPYC).", "r²SCAN+rVV10 single point of the closed cell, in VASP, 2 runs (48 to 49 atoms): 170 to 239 s each on 32 vCPUs (AMD EPYC, Intel Xeon).", "r²SCAN+rVV10 single point of a slab, in VASP, 4 runs (48 to 49 atoms): 531 to 2,290 s each on 32 vCPUs (AMD EPYC).", "r²SCAN+rVV10 single point of a partly opened cut, in VASP, 2 runs (48 to 49 atoms): 390 to 400 s each on 32 vCPUs (AMD EPYC).", "HSE06 single point of the closed cell, in VASP, 2 runs (48 to 49 atoms): 252 to 476 s each on 32 vCPUs (AMD EPYC).", "HSE06 single point of a slab, in VASP, 2 runs (48 to 49 atoms): 743 to 3,513 s each on 32 vCPUs (AMD EPYC).", "a search of a guest's sites under the faces on the learned potential PET-MAD, 2 runs (48 atoms): 47 to 60 s each on 16 vCPUs (AMD EPYC, Intel Xeon).", "a search of a guest's sites in the crystal on the learned potential PET-MAD (48 atoms): 124 s on 16 vCPUs (AMD EPYC).", "r²SCAN relaxation of the crystal with its guest, in VASP (49 atoms): 392 s on 32 vCPUs (AMD EPYC).", "r²SCAN relaxation of the crystal with its guest, from a shake, in VASP (49 atoms): 510 s on 32 vCPUs (Intel Xeon)."]}